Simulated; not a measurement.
{"formula": "Rb2PH", "space_group": "Pnma", "property": "orbital make-up of the electronic states", "method": {"name": "r²SCAN+rVV10, with Löwdin's projections of the states", "program": "our DFT code", "known_error": "In our tests on 61 crystals, our DFT code and VASP agreed within 0.05 eV on a centre and 1 point on a share nine times in ten, but another choice of orbitals often changes a share by 10 to 60% of itself, and typically moves a centre by 0.1 eV, or by 0.3 for an early metal's d and 0.7 for a metal's p."}, "notes": ["Our DFT code projects the states on free atoms' orbitals, made orthogonal by Löwdin's method, and our own script averages over energy, so counts and shares are approximate.", "A shell's centre is the mean energy of the middle 80% of its filled states, over all its element's atoms, and its marks are the means around their 10% and 90% points. Its count includes its share of the bonds, so a formally empty shell has one too.", "Energies are from the valence-band top, and states are counted down to −12 eV, or −17 for Rb 4p and P 3p. A shell may have gaps between its marks, so its centre is a mean and needn't be a level. Weight in a distant band can pull a mark far out, and the centre too.", "The shares of the highest filled and the lowest empty state are means over any states that are degenerate with them. Those within 0.3 eV can differ, since a flatter band nearby can outweigh that state.", "These states are calculated without spin–orbit coupling, which would split Rb 4p.", "The remaining notes are on the crystal's structure and ground state.", "The gap in r²SCAN+rVV10 is typically 20 to 30% too narrow, by our tests."], "caution": "Some of these results are doubtful; see the notes after them.", "structure": {"cell": {"a": 11.372, "b": 8.286, "c": 5.634}, "sites": [["Rb", "8d", 0.1239, -0.0013, 0.2343], ["P", "4c", 0.1255, 0.25, 0.7343], ["H", "4c", 0.2139, 0.25, 0.9178]], "relaxed_in": "r²SCAN+rVV10", "starting_structure": "a guess, made by putting other elements into another crystal's structure, and relaxing or resizing it with learned potentials"}, "values": {"filled_shells": {"Rb 4p": {"electrons_per_atom": 6.0, "centre_eV": -11.59, "lower_mark_eV": -11.9, "upper_mark_eV": -11.4}, "P 3p": {"electrons_per_atom": 4.5, "centre_eV": -0.89, "lower_mark_eV": -3.6, "upper_mark_eV": -0.1}, "H 1s": {"electrons_per_atom": 1.1, "centre_eV": -6.62, "lower_mark_eV": -10.2, "upper_mark_eV": -3.5}}, "shares_within_0.3_eV_of_the_valence_band_top_percent": {"P 3p": 92, "the rest": 8}, "shares_within_0.3_eV_of_the_conduction_band_bottom_percent": {"P 3p": 6, "H 1s": 1, "the rest": 93}, "shares_of_the_highest_filled_state_percent": {"P 3p": 95, "the rest": 5}, "shares_of_the_lowest_empty_state_percent": {"P 3p": 1, "the rest": 99}}, "ground_state": {"method": "r²SCAN+rVV10", "program": "our DFT code", "energy_above_hull_meV_per_atom": 0, "magnetic_order": "none"}, "notes_on_the_results": {"notes": ["The highest energy at which Rb 4p holds most of the states is −11.30 eV, and the next band begins 1.60 eV above that.", "The rest of the states lies in shells that aren't named, such as most elements' outer s, or in no orbital, as between the atoms. At the conduction-band bottom it is so large that the named shells are a poor description. Most metals' empty p shells aren't projected on, so their neighbours' counts and shares take in part of that weight."]}, "run_times": {"this_property": ["Our DFT code, r²SCAN+rVV10 single point with density of states (16 atoms, 45 k-points, 350-point k-mesh for the density of states): 44 s on 16 vCPUs (Intel Xeon)."]}}